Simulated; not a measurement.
{"subject": "a clean grain boundary", "material": "RhAl (CsCl type)", "boundary": "Σ11 (441)/(-2-25)[1-10] asymmetric tilt boundary", "method": "Plane-wave PAW DFT in our DFT code, at 0 K, without vibrations or spin–orbit coupling. The cell is a periodic bicrystal of 100 atoms, with two equivalent boundaries about 14 Å apart. r²SCAN relaxed its atoms (to 0.01 eV/Å, from a shaken start in place of the program's test for saddles) and its third vector, with the other two held at r²SCAN's bulk lattice. The boundary's energy is the bicrystal's excess over the perfect crystal, on the same k-points in the plane. The work of separation is the energy to part one boundary into two faces in the same repeat, so it has no plastic work and no larger reconstruction. The faces are as the cut leaves them, and may keep part of the boundary. r²SCAN relaxed the faces on a coarser mesh, and their energy is on the bicrystal's. The values in PBEsol and RPBE are single points on r²SCAN's structures, scaled evenly to each method's own bulk volume. The bicrystal's mesh has 66 k-points, a Gaussian smearing of 0.15 eV is extrapolated to none, and the smooth cutoff's middle is 450 eV in r²SCAN, 450 eV in PBEsol and 450 eV in RPBE. The search for lower electronic states was on for these energies.", "search": "Potentials only proposed the structures. 1,171 trials, many with annealing, varied the grains' slide and the boundary's number of atoms, in repeats of up to 2 coincidence cells, at the crystal's own composition. Most ran on the learned potential NEP89, and the learned potential PET-MAD ranked the best. The first two searches, which were independent, ended on the same energy. r²SCAN relaxed 4 candidates, and this is the lowest that ended soundly, or the simplest within 0.003 J/m² plus 0.7% of it. The cut is the weakest that the potential found among 78 flat and wavy ones, with the two weakest compared in r²SCAN.", "lab_check": "Our energies of conducting compounds' boundaries have no lab check, as we found no usable measurement.", "our_tests": "These are of samples from all our crystals. Of 62 boundaries searched again, about three times as long and from other seeds, 4 fell by 3 to 5% in energy and no other by over 1%. In 30, grains 1.7 times as thick changed the energy by 1.3% on average (at most 6.5%), and the excess volume by 0.03 Å (10% of its mean). Relaxing 13 again, with no symmetry and the program's own tolerances and test for saddles, left 12 within 0.5%, while one grain of the other transformed. On six, VASP's r²SCAN was within 3% of our DFT code's in the work of separation, and in the energy within 4%, or 0.003 J/m² for a twin of 0.02.", "doubts": ["Its work of separation is an upper bound, as a larger repeat or a further search may find a weaker cut."], "geometry": {"disorientation_deg": 50.5, "lower_grain's_directions": {"x": "[1-10]", "y": "[11-8]"}, "r²SCAN_lattice_constants_A": [2.979, 2.979, 2.979], "in_series": ["the misorientation of the (113) twin, on other planes through [1-10], at 54.7° (the plane's inclination to (113))"]}, "boundary_energy_J_m2": {"r²SCAN": 1.636, "PBEsol": 1.564, "RPBE": 1.372}, "work_of_separation_J_m2": {"r²SCAN": 2.95, "PBEsol": 3.19, "RPBE": 2.4}, "agreement": "The methods agree on the sign of the boundary's energy, and span 16% of r²SCAN's value. The methods agree on the sign of the work of separation, and span 27% of r²SCAN's value.", "r²SCAN_form": {"about": "A bond joins unlike atoms within 3.22 Å, so any between like atoms go uncounted. An atom is disturbed if its nearest shells, of twelve or more atoms, lie, as a root mean square, over a tenth of the shortest bond from their places in either grain. A hole's radius is the distance from its middle to the nearest nucleus. Counts are for one boundary.", "excess_volume_A3_per_A2": 0.55, "repeat_in_coincidence_cells": 1, "repeat's_area_A2": 51.0, "the_boundary's_plane_is": "no mirror or glide plane", "disturbed_atoms_per_nm2": 35.3, "net_bonds_missing_per_nm2": 15.7, "bonds_cut_in_separation_per_nm2": 21.6, "shortest_distances_A": {"bicrystal": {"Al–Al": 2.8, "Al–Rh": 2.31, "Rh–Rh": 2.55}, "bulk": {"Al–Al": 2.98, "Al–Rh": 2.58, "Rh–Rh": 2.98}}, "roomiest_hole's_radius_A": {"bicrystal": 2.07, "bulk": 1.67}}, "r²SCAN_sites": {"about": "The 12 most disturbed of the boundary's unlike sites, and then the bulk's.", "columns": ["element", "height_over_the_boundary_A", "in_each_repeat", "bonds", "shortest_bond_A", "mean_bond_A", "voronoi_volume_A3", "bader_charge_e"], "rows": [["Al", 0.71, 1, 7, 2.49, 2.65, 15.1, 1.89], ["Rh", 1.25, 1, 7, 2.45, 2.63, 14.2, -2.0], ["Al", -0.04, 1, 8, 2.66, 2.77, 16.8, 1.68], ["Al", -1.27, 1, 8, 2.61, 2.77, 16.5, 1.78], ["Rh", -0.71, 1, 7, 2.31, 2.57, 13.8, -2.41], ["Rh", 0.51, 1, 7, 2.48, 2.65, 14.6, -1.91], ["Al", -0.59, 1, 8, 2.59, 2.74, 16.2, 1.76], ["Al", 1.6, 1, 6, 2.31, 2.45, 13.6, 2.08], ["Rh", -1.63, 1, 7, 2.49, 2.57, 13.6, -2.36], ["Rh", -2.08, 1, 7, 2.52, 2.58, 13.8, -2.26], ["Rh", -1.24, 1, 7, 2.45, 2.6, 13.5, -2.08], ["Al", -1.23, 1, 6, 2.56, 2.61, 15.6, 1.86], ["Rh", "bulk", null, 8, 2.58, 2.58, 13.2, -2.15], ["Al", "bulk", null, 8, 2.58, 2.58, 13.2, 2.15]]}, "r²SCAN_other_forms": [{"repeat_in_coincidence_cells": 1, "boundary_energy_J_m2": 1.637, "excess_volume_A3_per_A2": 0.38}, {"repeat_in_coincidence_cells": 1, "boundary_energy_J_m2": 1.654, "excess_volume_A3_per_A2": 0.49}], "r²SCAN_structure": {"about": "The relaxed bicrystal, in Cartesian Å. One boundary lies at z = 13.51, and the other at about 0.", "cell": [[4.212, 0.0, 0.0], [2.106, 12.099, 0.0], [2.106, 5.343, 27.028]], "atoms": ["Al 3.16 4.88 0.10", "Rh 5.27 6.37 0.22", "Al 3.16 1.98 0.74", "Rh 1.05 3.42 0.75", "Al 5.27 11.09 0.78", "Rh 1.05 0.52 1.15", "Rh 3.16 9.77 1.59", "Al 5.27 8.33 1.75", "Rh 3.16 6.82 2.10", "Al 1.05 5.29 2.43", "Rh 3.16 3.83 2.70", "Al 1.05 2.33 2.94", "Rh 3.16 0.89 3.17", "Al 3.16 11.53 3.40", "Rh 5.27 10.08 3.67", "Al 3.16 8.62 3.87", "Rh 5.27 7.15 4.19", "Al 3.16 5.69 4.42", "Rh 1.05 4.21 4.75", "Al 3.16 2.73 4.96", "Rh 1.05 1.27 5.25", "Al 5.27 11.91 5.46", "Rh 3.16 10.45 5.74", "Al 5.27 8.99 5.96", "Rh 3.16 7.52 6.24", "Al 5.27 6.05 6.51", "Rh 3.16 4.58 6.78", "Al 1.05 3.11 7.07", "Rh 3.16 1.65 7.29", "Al 3.16 12.29 7.57", "Rh 5.27 10.83 7.78", "Al 3.16 9.37 8.07", "Rh 5.27 7.89 8.28", "Al 3.16 6.41 8.61", "Rh 5.27 4.95 8.84", "Al 3.16 3.48 9.16", "Rh 1.05 2.02 9.36", "Al 5.27 12.67 9.63", "Rh 3.16 11.21 9.85", "Al 5.27 9.77 10.09", "Rh 3.16 8.26 10.33", "Al 5.27 6.81 10.60", "Rh 3.16 5.28 10.93", "Al 5.27 3.77 11.27", "Rh 3.16 2.33 11.44", "Rh 5.27 11.58 11.88", "Al 3.16 13.11 12.24", "Rh 5.27 8.68 12.27", "Al 3.16 10.12 12.28", "Rh 5.27 5.73 12.81", "Al 3.16 7.22 12.93", "Al 3.16 4.04 13.48", "Rh 5.27 13.46 14.02", "Al 5.27 10.73 14.22", "Rh 5.27 8.12 14.77", "Rh 5.27 3.22 15.04", "Al 5.27 5.67 15.11", "Al 3.16 12.65 15.17", "Rh 3.16 10.05 15.57", "Al 3.16 7.47 15.91", "Rh 3.16 4.91 16.25", "Al 5.27 14.47 16.29", "Rh 5.27 11.89 16.56", "Al 5.27 9.32 16.90", "Rh 5.27 6.72 17.32", "Al 5.27 4.13 17.45", "Rh 3.16 13.70 17.62", "Al 3.16 11.13 17.84", "Rh 3.16 8.54 18.25", "Al 3.16 5.96 18.54", "Rh 5.27 15.49 18.76", "Al 5.27 12.96 18.91", "Rh 5.27 10.40 19.19", "Al 5.27 7.81 19.56", "Rh 5.27 5.22 19.85", "Al 7.37 14.77 20.03", "Rh 3.16 12.22 20.21", "Al 3.16 9.63 20.49", "Rh 3.16 7.04 20.86", "Al 3.16 4.48 21.14", "Rh 5.27 14.05 21.30", "Al 5.27 11.48 21.51", "Rh 5.27 8.90 21.81", "Al 5.27 6.32 22.21", "Rh 7.37 15.84 22.43", "Al 7.37 13.31 22.60", "Rh 3.16 10.72 22.73", "Al 3.16 8.13 23.15", "Rh 3.16 5.55 23.49", "Al 5.27 15.07 23.77", "Rh 5.27 12.53 23.81", "Al 5.27 9.97 24.14", "Rh 5.27 7.39 24.48", "Al 7.37 16.89 24.89", "Al 3.16 11.77 24.94", "Rh 7.37 14.23 25.01", "Rh 3.16 9.32 25.29", "Al 3.16 6.71 25.83", "Rh 5.27 16.08 26.03", "Al 5.27 13.41 26.58"]}, "run_times": ["search for the boundary's low forms, on the learned potential NEP89 (in LAMMPS) and the learned potential PET-MAD, 2 runs: 452 to 1,173 s each on 16 vCPUs (AMD EPYC).", "r²SCAN relaxation of the bulk, in our DFT code (2 atoms): 17 s on 16 vCPUs (AMD EPYC).", "r²SCAN relaxation of one form of the boundary, with single points of it and of the perfect crystal, in our DFT code, 3 runs (96 to 100 atoms): 346 to 433 s each on 16 vCPUs (AMD EPYC, Intel Xeon).", "r²SCAN relaxation of one form of the boundary, with single points of it and of the perfect crystal, in our DFT code (196 atoms): 326 s on 32 vCPUs (AMD EPYC).", "r²SCAN single points of the bicrystal and the perfect crystal, in our DFT code, 2 runs (100 atoms): 1,159 to 2,066 s each on 32 vCPUs (AMD EPYC).", "search for the weakest cut, on the learned potential PET-MAD (100 atoms): 103 s on 16 vCPUs (AMD EPYC).", "r²SCAN relaxation and single point of the cleaved cell, in our DFT code, 2 runs (100 atoms): 781 to 880 s each on 32 vCPUs (AMD EPYC, Intel Xeon).", "PBEsol relaxation of the bulk, in our DFT code (2 atoms): 13 s on 16 vCPUs (AMD EPYC).", "PBEsol single points of the bicrystal and the perfect crystal, in our DFT code (100 atoms): 1,186 s on 16 vCPUs (AMD EPYC).", "PBEsol single point of the cleaved cell, in our DFT code (100 atoms): 245 s on 32 vCPUs (AMD EPYC).", "RPBE relaxation of the bulk, in our DFT code (2 atoms): 14 s on 16 vCPUs (AMD EPYC).", "RPBE single points of the bicrystal and the perfect crystal, in our DFT code (100 atoms): 1,486 s on 16 vCPUs (AMD EPYC).", "RPBE single point of the cleaved cell, in our DFT code (100 atoms): 249 s on 32 vCPUs (AMD EPYC).", "r²SCAN single points of the bicrystal and the perfect crystal, in our DFT code (96 atoms): 2,312 s on 16 vCPUs (AMD EPYC)."]}